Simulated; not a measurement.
{"formula": "AgTaO2(SeO3)", "space_group": "Pbcm", "property": "effective masses", "method": {"name": "r²SCAN without spin–orbit coupling or phonons, as the bare bands' conductivity masses, averaged over each edge's carriers at 300 K", "program": "The DFT code and BoltzTraP2 26.3.1", "known_error": "We have no test on bands as narrow as its holes', whose masses depend strongly on the functional, and whose real carriers often hop as small polarons, while in our tests the electrons' masses of 12 semiconductors were 8% off HSE06's."}, "notes": ["A carrier's mass is the harmonic mean over directions.", "The distance to the next band is the least at one k-point, among the states within 0.1 eV of the edge.", "Spin–orbit coupling on its heavy atoms can change the masses markedly.", "Values are capped at 50 mₑ. A heavier mass is only rough, and the interpolation's noise can make it far too light.", "Coordinates of k are in the reciprocal axes of the conventional cell.", "The remaining notes are on the crystal's structure and ground state.", "r²SCAN puts Cu's and Ag's filled d levels too high, so such a compound's gap is typically 0.8 to 1.5 eV too narrow, and can close."], "structure": {"cell": {"a": 3.862, "b": 21.504, "c": 5.514}, "sites": [["Ag", "4d", 0.0365, 0.0247, 0.25], ["Ta", "4d", 0.0854, 0.1891, 0.25], ["Se", "4d", 0.3907, 0.3883, 0.25], ["O", "4c", 0.1088, 0.25, 0], ["O", "4d", 0.4546, 0.4651, 0.25], ["O", "4d", 0.3981, 0.6776, 0.25], ["O", "8e", 0.0983, 0.1165, 0.5103]], "relaxed_in": "r²SCAN", "starting_structure": "a guess, made by putting other elements into another crystal's structure, and relaxing or resizing it with learned potentials"}, "values": {"electron_mass_mₑ": 1.0, "electron_masses_by_direction_mₑ": {"along c": 0.42, "along b": 2.3, "along a": 7.8}, "electron_density_of_states_mass_mₑ": 1.7, "effective_density_of_conduction_states_at_300_K_per_cm3": 5.4e+19, "conduction_bottom_at": "Γ", "distance_to_the_next_conduction_band_eV": 0.0, "hole_mass_mₑ": 4.7, "hole_masses_by_direction_mₑ": {"along a": 1.8, "along c": 15, "along b": "over 50"}, "hole_density_of_states_mass_mₑ": 9.3, "effective_density_of_valence_states_at_300_K_per_cm3": 7.1e+20, "valence_top_at": "near k = (0, 0, 0.27)", "distance_to_the_next_valence_band_eV": 0.0}, "ground_state": {"method": "r²SCAN", "program": "dft", "energy_above_hull_meV_per_atom": 0, "magnetic_order": "none"}, "notes_on_the_results": {"notes": ["The valence band comes within 0.02 eV of its top at Γ too.", "Holes, whose edge lies at a point near k = (0, 0, 0.27): 1.75 mₑ along a, 14.9 along c and 200 along b, with a harmonic mean of 4.67. Their band comes within 0.02 eV of that edge at Γ, where the gap counts as direct. Their density-of-states mass, with all bands and valleys, is 9.31 mₑ. Two bands meet at the edge, to within 5 meV."]}, "run_times": {"this_property": ["r²SCAN single point with band energies, 6 runs (32 atoms, 20 k-points): from 16 s (bands at 44 k-points) to 80 s (bands at 320 k-points) on 16 vCPUs (AMD EPYC), summing to 4.4 min.", "r²SCAN single point with band energies (32 atoms, 20 k-points, bands at 1 k-point): 13 s on 4 vCPUs (AMD EPYC).", "BoltzTraP2, band interpolation and Boltzmann transport (32 atoms, 10 bands, 440 irreducible k-points): 9 s on 4 vCPUs (AMD EPYC).", "Together these used 72 vCPU-minutes."]}}